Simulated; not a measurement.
{"series": "Pairs of Zn on a site of Ga with a defect between the sites in wurtzite GaN, at the charge 0", "what_changes": "the partner", "about": "These values are gathered from the members' own records, and the series may have further members that aren't given here. A pair of members is compared in the methods that have both. The methods disagree on it if two put it in opposite orders, each by more than any stated margin, and it's otherwise too close to tell if one is within that margin. Signs are counted likewise. A percentage is null where the mean size is within the margin. Agreement between methods doesn't show that they're right.", "quantities": [{"quantity": "the relaxation volume, in Å³", "methods_and_checks": ["Plane-wave PAW DFT, from supercells' stresses, with each method on its own lattice. Against measurements, and as a share of their mean size, HSE06 missed the volumes of 12 dopants in Si, Ge, GaAs and diamond by 20% on average, the pressure shifts of 16 levels in Si, Ge, GaAs and InP by 19%, and the traceless dipoles of 6 defects in Si and diamond by 26%, with every clear sign right. Most of those levels' shifts are largely the band's own. No other host was checked, and so no oxide or nitride."], "members": [{"member": "an interstitial F", "HSE06": 11.8, "DD-r²SCAN": 11.4, "r²SCAN": 11.5}, {"member": "an interstitial H", "HSE06": 7.0, "DD-r²SCAN": 6.8, "r²SCAN": 6.8}, {"member": "an interstitial Li", "HSE06": 5.7, "DD-r²SCAN": 5.6, "r²SCAN": 5.7}], "agreement": {"margin": 0.7, "all methods": {"on_each_member's_sign": {"agree": 3, "disagree": 0}, "on_each_pair's_order": {"agree": 3, "disagree": 0}}, "DD-r²SCAN against HSE06": {"on_each_member's_sign": {"agree": 3, "disagree": 0}, "on_each_pair's_order": {"agree": 3, "disagree": 0}, "mean_difference": -0.233, "mean_absolute_difference_as_percent_of_the_mean_size": 2.9, "mean_absolute_difference_in_changes_between_members_as_percent_of_their_mean_size": 4.9}, "r²SCAN against HSE06": {"on_each_member's_sign": {"agree": 3, "disagree": 0}, "on_each_pair's_order": {"agree": 3, "disagree": 0}, "mean_difference": -0.167, "mean_absolute_difference_as_percent_of_the_mean_size": 2.0, "mean_absolute_difference_in_changes_between_members_as_percent_of_their_mean_size": 4.9}}}]}